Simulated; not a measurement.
{"material": "amorphous Si₈₂Ta₁₈ oxynitride with 22% N", "family": "silicate, aluminate and oxynitride glasses", "design": {"Al": 0, "Mg": 0, "Sr": 0, "La": 0, "Y": 0, "Sc": 0, "Ta": 18, "Ti": 0, "nitrogen": 22}, "nominal_atomic_percent": {"Si": 28.44, "Ta": 6.24, "O": 50.94, "N": 14.37}, "method": "One small cell of this glass, which a learned potential quenched from the melt. r²SCAN in the DFT code relaxed the atoms without spin, in a cell whose volume the potential had set, and HSE06 was run on the result. A gap lies between a cell's highest filled and lowest empty levels at Γ, so tail and defect states count. The formation energy is from the elements' crystals and O₂ and N₂ molecules, with no correction. The quench is many orders of magnitude faster than any real melt's, and the glass has no hydrogen or pores, so a deposited film may be denser or lighter. This composition may crystallise, unmix or lose nitrogen when it is really melted.", "check_against_measurements": "None of these values has been checked against measurements.", "atoms_in_the_cell": {"N": 11, "O": 40, "Si": 22, "Ta": 5}, "shows_crystalline_order": false, "formation_energy_ev_per_atom": -2.439, "r2scan_gap_ev": 3.205, "hse06_gap_ev": 4.171, "relaxation": {"converged": true, "steps": 6, "energy_change_ev": -0.17, "largest_force_left_ev_per_angstrom": 0.022}, "structure_from_the_learned_potential": {"cubic_cell_side_angstrom": 10.356, "positions_angstrom": {"N": [[9.431, 7.995, 1.537], [0.949, 5.094, 3.365], [0.96, 10.249, 1.647], [9.567, 1.132, 9.8], [1.569, 2.834, 0.623], [3.681, 4.577, 9.519], [3.365, 9.28, 8.768], [1.161, 7.477, 4.655], [8.675, 4.871, 4.905], [6.058, 5.742, 3.731], [9.813, 2.179, 1.981]], "O": [[5.643, 6.268, 8.724], [2.991, 1.547, 2.959], [2.517, 6.688, 8.112], [7.283, 1.5, 1.253], [6.737, 7.942, 2.145], [2.753, 9.407, 3.552], [6.627, 1.624, 8.476], [3.872, 3.84, 3.89], [0.49, 1.101, 7.255], [7.897, 5.797, 1.527], [2.777, 9.184, 6.159], [9.859, 9.221, 8.236], [1.968, 3.411, 8.233], [1.649, 7.516, 2.032], [2.188, 2.156, 5.357], [8.101, 3.809, 9.785], [4.49, 3.422, 7.213], [7.303, 2.785, 6.145], [4.836, 1.769, 4.991], [8.32, 10.091, 2.927], [7.47, 8.131, 7.901], [0.735, 10.302, 4.972], [5.418, 5.697, 1.045], [7.858, 2.338, 3.717], [3.466, 10.209, 0.978], [3.699, 7.158, 10.346], [6.801, 6.299, 6.253], [1.333, 5.023, 6.35], [8.236, 7.462, 4.123], [9.036, 6.905, 9.475], [1.467, 0.503, 9.569], [3.647, 1.768, 9.539], [4.036, 5.509, 5.886], [9.666, 6.947, 6.862], [5.028, 8.103, 6.926], [9.903, 2.437, 5.281], [3.441, 6.357, 3.457], [10.219, 5.301, 0.728], [1.219, 8.171, 10.061], [4.822, 0.349, 7.093]], "Si": [[4.636, 5.871, 9.997], [0.7, 8.55, 1.239], [1.828, 9.068, 4.863], [3.472, 2.322, 4.319], [3.119, 0.257, 9.79], [4.399, 5.342, 4.293], [2.736, 3.161, 9.667], [4.016, 9.327, 7.188], [8.205, 8.446, 2.724], [0.45, 1.346, 0.726], [8.438, 3.138, 5.021], [2.565, 0.1, 2.333], [9.049, 7.799, 8.123], [2.635, 7.795, 9.317], [0.754, 1.426, 5.69], [0.102, 0.324, 8.594], [7.422, 6.088, 4.765], [6.444, 6.3, 2.112], [1.849, 6.582, 3.31], [9.099, 6.5, 0.68], [6.214, 7.176, 7.483], [8.332, 1.365, 2.517]], "Ta": [[5.613, 2.072, 6.779], [0.08, 5.947, 5.406], [7.806, 2.088, 9.858], [3.003, 4.888, 7.464], [0.45, 3.936, 1.841]]}}, "structure_relaxed_by_dft": {"cubic_cell_side_angstrom": 10.356, "positions_angstrom": {"N": [[9.44, 7.978, 1.537], [0.942, 5.122, 3.355], [0.949, 10.262, 1.659], [9.57, 1.143, 9.79], [1.553, 2.847, 0.606], [3.678, 4.581, 9.516], [3.368, 9.265, 8.762], [1.179, 7.486, 4.649], [8.697, 4.872, 4.9], [6.057, 5.735, 3.725], [9.796, 2.181, 2.0]], "O": [[5.608, 6.279, 8.7], [2.964, 1.565, 2.943], [2.515, 6.685, 8.105], [7.269, 1.437, 1.302], [6.74, 7.951, 2.139], [2.768, 9.418, 3.542], [6.616, 1.713, 8.463], [3.828, 3.858, 3.875], [0.514, 1.082, 7.249], [7.906, 5.797, 1.54], [2.804, 9.198, 6.136], [9.863, 9.207, 8.241], [1.964, 3.433, 8.223], [1.671, 7.541, 2.019], [2.168, 2.175, 5.332], [8.07, 3.745, 9.942], [4.475, 3.429, 7.213], [7.263, 2.838, 6.126], [4.817, 1.791, 4.992], [8.356, 10.069, 2.958], [7.492, 8.097, 7.912], [0.743, 10.314, 4.951], [5.427, 5.705, 1.038], [7.84, 2.321, 3.739], [3.455, 10.225, 0.971], [3.687, 7.15, 10.355], [6.811, 6.29, 6.243], [1.323, 4.984, 6.323], [8.258, 7.423, 4.107], [9.068, 6.859, 9.469], [1.469, 0.477, 9.569], [3.637, 1.768, 9.53], [4.022, 5.522, 5.876], [9.706, 6.95, 6.855], [5.064, 8.131, 6.91], [9.882, 2.422, 5.297], [3.462, 6.372, 3.431], [10.244, 5.284, 0.762], [1.227, 8.183, 10.061], [4.803, 0.375, 7.114]], "Si": [[4.637, 5.88, 10.0], [0.696, 8.566, 1.237], [1.836, 9.082, 4.853], [3.462, 2.332, 4.304], [3.113, 0.251, 9.778], [4.387, 5.344, 4.283], [2.737, 3.164, 9.661], [4.029, 9.336, 7.183], [8.214, 8.436, 2.72], [0.429, 1.364, 0.711], [8.428, 3.139, 5.031], [2.56, 0.112, 2.326], [9.069, 7.778, 8.129], [2.637, 7.789, 9.32], [0.754, 1.429, 5.686], [0.112, 0.318, 8.594], [7.423, 6.077, 4.756], [6.451, 6.31, 2.108], [1.862, 6.598, 3.303], [9.115, 6.473, 0.684], [6.224, 7.172, 7.472], [8.322, 1.348, 2.545]], "Ta": [[5.599, 2.085, 6.777], [0.096, 5.938, 5.394], [7.772, 2.039, 9.899], [3.013, 4.889, 7.474], [0.445, 3.905, 1.887]]}}, "run_times": ["a learned potential's quench at 7 K/ps in LAMMPS, 4 melts to a run, 4 runs (398 atoms): 3,648 to 5,064 s each on 4 vCPUs (AMD EPYC).", "a learned potential's quench of 6 small cells in LAMMPS (78 atoms): 178 s on 4 vCPUs (AMD EPYC).", "r²SCAN relaxation, 6 runs (78 to 80 atoms): 36 to 111 s each on 16 vCPUs (AMD EPYC, Intel Xeon).", "r²SCAN single point, 6 runs (78 to 80 atoms): 8 to 12 s each on 16 vCPUs (AMD EPYC, Intel Xeon).", "HSE06 single point, 6 runs (78 to 80 atoms): 17 to 32 s each on 16 vCPUs (AMD EPYC, Intel Xeon)."]}